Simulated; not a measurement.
{"formula": "Hf4Rh12P", "space_group": "Im-3m", "property": "Bader charges", "method": {"name": "r²SCAN, with Bader's analysis of the density", "program": "our DFT code", "known_error": "In our tests on over 100 crystals, our DFT code's and VASP's mean charges of an element differed by 0.01 e in the median, and by about 0.3 e at most, in perchlorates, where our DFT code's match a calculation with all the electrons."}, "notes": ["Sites are numbered by element in the order of the structure's list, and are given only where an element's atoms differ by 0.05 e or more.", "A Bader charge is not an oxidation state: in a salt it's usually smaller, and in an alloy it also counts how the atoms share the space.", "Our own script averages the atoms' charges, and gives any maximum of the density on a bond between two like atoms of a non-metal or metalloid to those atoms.", "Electrons between the atoms, as in an electride, count as an atom's unless the density has a maximum there.", "The values leave out spin–orbit coupling."], "values": {"mean_charges_e": {"Hf": 1.81, "Rh": -0.63, "P": 0.35}, "charges_of_unlike_sites_e": {"Rh1": -0.6, "Rh2": -0.66}, "mean_basin_volumes_Å3": {"Hf": 12.3, "Rh": 16.4, "P": 9.5}}, "structure": {"cell": {"a": 8.001}, "sites": [["Hf", "8c", 0.25, 0.25, 0.25], ["Rh", "12d", 0.25, 0, 0.5], ["Rh", "12e", 0.2717, 0, 0], ["P", "2a", 0, 0, 0]], "relaxed_in": "r²SCAN", "starting_structure": "a guess, made by putting other elements into another crystal's structure, and relaxing or resizing it with learned potentials"}, "ground_state": {"method": "r²SCAN", "program": "our DFT code", "energy_above_hull_meV_per_atom": 0, "magnetic_order": "none"}, "run_times": {"this_property": ["Our DFT code, r²SCAN single point with Bader charges (17 atoms, 10×10×10 k-mesh): 30 s on 16 vCPUs (Intel Xeon)."]}}